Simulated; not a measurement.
{"film": "amorphous In–Ga–Zn oxide (In:Ga:Zn = 4:2:3)", "defect": "one added Cl", "series": "Added Cl atoms in amorphous In–Ga–Zn oxide (In:Ga:Zn = 4:2:3), from site to site", "method": "Plane-wave PAW DFT in our DFT code, at the one k-point (¼, ¼, ¼) and at the film's own fixed lattice. r²SCAN found the structures, with the middle of a smooth cutoff at 330 eV in the searches and then at 540 eV. HSE06, DD-PBE0 and HISS are single points at those structures, at 510 eV. DD-PBE0 has 1/ε∞ = 0.267 of exact exchange, by the film's calculated ε∞, and HISS is a double range-separated hybrid. An even number of electrons was relaxed without spin, and then tested for a lower magnetic state in r²SCAN, but not in the hybrids. \"HSE06, relaxed\" is no single point, but has each structure converged again in HSE06. At each charge DFT relaxed starting structures about the site. Where a first round of those gave a form of the wanted sort, with an even number of electrons, a learned potential proposed more. The lowest form of that sort was taken, which needn't be the lowest in the cell. Where hops were searched, it then settled, step by step, into any lower minimum that it reaches with its charge kept, either over less than 0.2 eV or, if that minimum is no hop away, by a way no higher than its lowest hop. The film wasn't annealed about it. Only the ion Cl⁻ was searched, between the film's atoms or in the place of an O that it pushes out. The first starts lay within about 3.5 Å of the chosen O, and were followed wherever they relaxed to. A hop moves the defect by over 1.5 Å, or changes which anions are bonded to each other. It keeps its charge all the way, and in r²SCAN has a barrier back of at least 0.15 eV. Ways on which the charge leaves for a band weren't aimed at, and don't count. A move of under 2.5 Å counts only if the ion both loses a metal and gains one. Changing places with an O was hardly searched. A hop may only cross the void that it's in, and leaving that can take several times as much, so the lowest doesn't show how mobile it is. A hop's barrier is r²SCAN's highest saddle over the start, with no zero-point energy or correction for images. Where it has several, those within 0.1 eV of that one were tested too, and some lower ones, as where its prefactor is large. Its rate adds the waiting time over any of them that lengthens the wait by a quarter or more in some method. An untested one may still be the slowest. A rate is along that one way, and counts no time in any minimum but the start. A hop's end may fall further. A single hop may be undone, so these aren't the activation energies of diffusion. Climbing-image nudged elastic bands (NEBs) ran towards the likeliest neighbouring minima. A saddle was sought at each hump, and any that converged was relaxed down both sides, until saddles, or NEBs with no hump, joined the two ends, or a few rounds had run. The lowest hops found are given, with each sort of end in turn. Rates are from harmonic transition-state theory with quantum modes and no thermal expansion, times Skodje and Truhlar's tunnelling factor for a parabolic barrier. A prefactor is one saddle's rate divided by exp(−barrier/kT), so it includes the zero-point energy, which the barrier leaves out. Every method's rate has r²SCAN's prefactor, in which any other mode within 15 cm⁻¹ of zero counts as 15. The modes are the whole cell's, at the lower cutoff. Structures and charges are r²SCAN's. A way that was still unjoined after a few rounds of NEBs was dropped, unless those put it under every joined hop, in which case more were run. In, Ga and Zn count as bonded to O, F or N within 2.65, 2.35 and 2.5 Å, and to Cl within 0.35 more. Two anions are bonded within 2.1 Å, or 2.3 with Cl. A metal's count of O leaves out an added O₂. Its bond to O is broken or made if it passes that length by 0.15 Å on both sides.", "film's_making": "The film is modelled by 6 cubic, periodic and stoichiometric cells of 168 atoms, with no surface and no hydrogen of their own. A learned potential cooled each from a melt, at 10 K/ps from 1,900 to 700 K, at no pressure. 2 more of this film's cells were dropped for beginning to crystallise. r²SCAN relaxed the cells to zero pressure, though a cube keeps a shear stress of about 1 GPa, and aged them: it put a vacancy (neutral, and +2) or a proton at each O, or a hydride beside each metal atom, relaxed, undid that and relaxed again, and kept any form that was over 0.04 eV lower with no O–O or metal–metal bond. A wider search can still find lower ones. A sputtered or ALD film isn't made so, and its structure may differ.", "known_errors": "At 14 sites of seven such defects in two compositions, r²SCAN's search was repeated with about twice the starts and paths. Two, of F and Cl in an O's place, found lower starts and hadn't ended. Of the others' 14 lowest barriers, eight stayed within 0.05 eV, and six fell, by 3 to 23%, so a lower hop is often missed. Converged again in cells four times as large, in r²SCAN at the lower cutoff, 13 barriers moved by 0.06 eV (root mean square; 4% of their mean), and one of them by about 20%. Another, which moves 26 atoms, didn't converge there. At the same structures, 94 r²SCAN barriers, none of them O₂'s, differed in VASP by 0.05 eV (root mean square; 4% of their mean), and the oxide ion's by 9%. Against the RPA at the same structures, 131 barriers of F, Cl, N₂ and the oxide ion differed by 8% in r²SCAN, 4% in HSE06, 5% in DD-PBE0 and 14% in HISS (root mean squares, over their mean of 1.3 eV). These defects' prefactors weren't tested, and nor was the harmonic approximation.", "lab_check": "We know of no measured barrier or rate that is surely this defect's, so these values are unchecked.", "cell": {"atoms": "In32 Ga16 Zn24 O96", "side_Å": 12.93, "film's_density_g/cm³": 6.04}, "site": "cell 2, site 113, an O that was chosen at random, apart from its cell's others", "charges": [{"charge": "−1", "start": {"it_is": "a chloride ion", "its_anions": [{"atom": "Cl", "its_metals_(and_how_many_O_each_has)": "Zn at 2.61 Å (4 O), In at 2.61 Å (5 O), In at 2.87 Å (5 O), In at 2.90 Å (5 O)", "Bader_charge_e": -0.69}]}, "search": "21 relaxations at neighbouring places, 31 NEBs and 21 saddles, some of which may be the same", "hops": [{"hop": "Cl moves to another place", "its_move_Å": 1.65, "its_metals": {"kept": "Zn", "lost": "In3", "gained": "In"}, "saddles_on_the_way": 1, "film's_change": {"furthest_move": "Cl by 1.65 Å", "move_over_0.5_Å": "1 Cl, 1 In and 4 O", "bonds_broken": "3 In–O and 1 Zn–O", "bonds_made": "2 In–O and 2 Zn–O"}, "saddle": {"its_unstable_mode_moves_most": "Cl", "its_anions": [{"atom": "Cl", "its_metals_(and_how_many_O_each_has)": "Zn at 2.36 Å (4 O), In at 2.79 Å (5 O)", "Bader_charge_e": -0.7}], "atoms_within_3.5_Å_of_the_moving_Cl_xyz": "Cl 0.00 0.00 0.00; Zn 1.15 2.00 0.52; O -0.69 -2.27 -1.16; In -2.45 -1.31 0.13; O 0.66 2.49 -1.31; O -1.76 -0.86 2.13; Zn -0.08 -1.97 2.34; O 2.86 1.07 -0.12; Ga -0.99 0.77 2.80; O 0.59 1.77 2.44; In -0.13 -0.98 -2.94; Ga -1.09 2.33 -1.86; O -1.25 0.89 -3.04; In 1.34 -3.02 -0.85", "imaginary_wavenumber_cm⁻¹": 52}, "end": {"it_is": "a chloride ion", "its_anions": [{"atom": "Cl", "its_metals_(and_how_many_O_each_has)": "Zn at 2.39 Å (4 O), In at 2.62 Å (5 O)", "Bader_charge_e": -0.69}]}, "end_over_the_start_eV": {"r²SCAN": 0.46, "HSE06": 0.53, "DD-PBE0": 0.55, "HISS": 0.68, "HSE06, relaxed": 0.54}, "barrier_eV": {"r²SCAN": 0.61, "HSE06": 0.69, "DD-PBE0": 0.7, "HISS": 0.83, "HSE06, relaxed": 0.69}, "barrier's_range_across_methods": {"eV": 0.22, "percent_of_their_mean": 31}, "zero-point_change_eV": -0.04, "rates": {"100 °C": {"prefactor_THz": 43.0, "log10_of_the_rate_per_second": {"r²SCAN": 5.4, "HSE06": 4.3, "DD-PBE0": 4.1, "HISS": 2.4, "HSE06, relaxed": 4.3}, "range_in_decades": 3.0}, "250 °C": {"prefactor_THz": 36.0, "log10_of_the_rate_per_second": {"r²SCAN": 7.7, "HSE06": 6.9, "DD-PBE0": 6.8, "HISS": 5.6, "HSE06, relaxed": 6.9}, "range_in_decades": 2.1}, "400 °C": {"prefactor_THz": 34.0, "log10_of_the_rate_per_second": {"r²SCAN": 9.0, "HSE06": 8.4, "DD-PBE0": 8.3, "HISS": 7.3, "HSE06, relaxed": 8.3}, "range_in_decades": 1.7}}}, {"hop": "Cl moves to another place", "its_move_Å": 1.79, "its_metals": {"kept": "In", "lost": "In2Zn", "gained": "GaZn"}, "saddles_on_the_way": 1, "film's_change": {"furthest_move": "Cl by 1.79 Å", "move_over_0.5_Å": "1 Cl, 7 O, 2 Zn and 1 In", "bonds_broken": "2 In–O and 3 Zn–O", "bonds_made": "2 In–O, 1 Ga–O and 3 Zn–O"}, "saddle": {"its_unstable_mode_moves_most": "Zn", "its_anions": [{"atom": "Cl", "its_metals_(and_how_many_O_each_has)": "Zn at 2.63 Å (4 O), Ga at 2.65 Å (4 O), In at 2.79 Å (5 O), In at 2.97 Å (5 O)", "Bader_charge_e": -0.71}], "moving_O's_metals": "Ga at 1.92 Å (4 O), Zn at 1.95 Å (5 O), Zn at 2.09 Å (6 O), In at 2.45 Å (6 O), Zn at 2.47 Å (4 O)", "atoms_within_3.5_Å_of_the_moving_O_xyz": "O 0.00 0.00 0.00; Ga -1.62 -0.93 -0.46; Zn 0.13 -0.11 1.95; Zn 0.41 0.24 -2.04; In -1.29 2.09 0.05; Zn 1.73 -1.68 0.52; O -0.57 -1.85 -1.63; O -2.49 0.62 -1.01; O -1.82 1.03 1.90; O 2.28 1.09 -1.42; O 1.99 0.89 1.96; O -0.26 2.38 -1.86; O -2.48 -1.53 1.03; O 0.80 -2.06 2.23; In 3.33 0.98 0.38", "imaginary_wavenumber_cm⁻¹": 76}, "end": {"it_is": "a chloride ion", "its_anions": [{"atom": "Cl", "its_metals_(and_how_many_O_each_has)": "Zn at 2.58 Å (4 O), Ga at 2.63 Å (4 O), In at 2.73 Å (5 O)", "Bader_charge_e": -0.71}]}, "end_over_the_start_eV": {"r²SCAN": 0.6, "HSE06": 0.61, "DD-PBE0": 0.59, "HISS": 0.54, "HSE06, relaxed": 0.59}, "barrier_eV": {"r²SCAN": 0.94, "HSE06": 1.03, "DD-PBE0": 1.02, "HISS": 1.01}, "barrier's_range_across_methods": {"eV": 0.08, "percent_of_their_mean": 8}, "zero-point_change_eV": 0.0, "rates": {"100 °C": {"prefactor_THz": 99.0, "log10_of_the_rate_per_second": {"r²SCAN": 1.2, "HSE06": 0.1, "DD-PBE0": 0.2, "HISS": 0.4}, "range_in_decades": 1.1}, "250 °C": {"prefactor_THz": 120.0, "log10_of_the_rate_per_second": {"r²SCAN": 5.0, "HSE06": 4.2, "DD-PBE0": 4.2, "HISS": 4.4}, "range_in_decades": 0.8}, "400 °C": {"prefactor_THz": 130.0, "log10_of_the_rate_per_second": {"r²SCAN": 7.0, "HSE06": 6.4, "DD-PBE0": 6.5, "HISS": 6.6}, "range_in_decades": 0.6}}, "notes": ["At the saddle, a run in relaxed HSE06 failed."]}], "barriers_of_the_other_hops_that_were_found,_in_r²SCAN_at_the_lower_cutoff_eV": [2.62, 2.66]}], "note_on_the_runs": "A run of rough relaxations has up to four, with the time of all and the steps of the longest.", "run_times": ["rough r²SCAN relaxations of a search, in our DFT code, 6 runs (169 atoms): 214 to 1,998 s each on 4 vCPUs (AMD EPYC, Intel Xeon).", "rough r²SCAN bands, with their saddles and descents, in our DFT code, 31 runs (169 atoms): 283 to 9,219 s each on 4 vCPUs (AMD EPYC, Intel Xeon).", "r²SCAN saddle search and single point, in our DFT code, 2 runs (169 atoms): 344 to 492 s each on 8 vCPUs (Intel Xeon).", "single points in HSE06, DD-PBE0, HISS, with the search for lower states, in our DFT code, 3 runs (169 atoms): 623 to 1,116 s each on 16 vCPUs (AMD EPYC).", "HSE06 saddle search and single point, in our DFT code (169 atoms): 38 s on one H100.", "r²SCAN relaxation and single point, in our DFT code, 2 runs (169 atoms): 295 to 641 s each on 8 vCPUs (Intel Xeon).", "single points in HSE06, DD-PBE0, HISS, with the search for lower states, in our DFT code (169 atoms): 43 s on one H100.", "HSE06 relaxation and single point, in our DFT code (169 atoms): 373 s on 16 vCPUs (AMD EPYC).", "the whole cell's rough r²SCAN force constants, by finite differences, in our DFT code, 3 runs (169 atoms): 204 to 234 s each on one H100.", "HSE06 relaxation and single point, in our DFT code (169 atoms): 31 s on one H100."]}